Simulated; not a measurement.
{"formula": "CaCu2In3", "space_group": "Cmcm", "property": "plasma frequency and Fermi velocity", "method": {"name": "r²SCAN", "program": "The DFT code and BoltzTraP2 26.3.1", "known_error": "In our tests on 28 metals, its plasma frequencies missed the measured ones by 13% in the median and were mostly too high, most of all in the magnets Fe and FeSn, at 1.7 and 2.6 times the measured."}, "notes": ["BoltzTraP2 interpolated the bands from 943 irreducible k-points. The sums over the Fermi surface are at 300 K, without spin–orbit coupling. The plasma frequency is Drude's, unscreened. All electrons are taken to have one mean free path λ, which isn't calculated. Correlations that make electrons heavier are left out."], "structure": {"cell": {"a": 10.558, "b": 8.924, "c": 5.433}, "sites": [["Ca", "4c", 0, 0.1557, 0.25], ["Cu", "8e", 0.2779, 0, 0], ["In", "4c", 0, 0.5464, 0.25], ["In", "8g", 0.1835, 0.7783, 0.25]], "relaxed_in": "r²SCAN", "starting_structure": "a guess, made by putting other elements into a known structure and scaling its cell"}, "values": {"plasma_frequency_eV": 2.91, "rms_fermi_velocity_1e5_m_per_s": 5.71, "resistivity_times_mean_free_path_1e-16_ohm_m2": 35.5, "lowest_plasma_frequency_eV": 2.4, "highest_plasma_frequency_eV": 3.25, "resistivity_times_mean_free_path_along_best_axis_1e-16_ohm_m2": 31.5, "resistivity_times_mean_free_path_along_worst_axis_1e-16_ohm_m2": 44.4}, "ground_state": {"method": "r²SCAN", "program": "dft", "energy_above_hull_meV_per_atom": 105, "magnetic_order": "none"}, "notes_on_the_results": {"notes": ["The plasma frequency is 3.25 eV along b, 3.02 along c and 2.40 along a, with a root mean square of 2.91. On their own k-mesh, these sums have 0.21 states per eV and atom at the Fermi level.", "The resistivity times λ is 31.5 × 10⁻¹⁶ Ω m² along b, 32.9 along c and 44.4 along a, with a harmonic mean of 35.5."]}, "run_times": {"this_property": ["r²SCAN single point with band energies, 7 runs (12 atoms, 180 k-points): from 12 s (bands at 58 k-points) to 56 s (bands at 943 k-points) on 16 vCPUs (AMD EPYC), summing to 2.9 min.", "BoltzTraP2, band interpolation and Boltzmann transport, 4 runs (12 atoms, 7 bands): from 4 s (360 irreducible k-points) to 8 s (943 irreducible k-points) on 4 vCPUs (AMD EPYC), summing to 22 s.", "Together these used 47 vCPU-minutes."]}}